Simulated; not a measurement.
{"series": "Wet etching by HF₂⁻ with NH₄⁺, with 3 further water molecules: Si–NHSiH₃, with NH₂ or OSiH₃ on the centre", "what_changes": "the number of OSiH₃ groups on the centre", "about": "These values are gathered from the members' own records, and the series may have further members that aren't given here. A pair of members is compared in the methods that have both. The methods disagree on it if two put it in opposite orders, each by more than any stated margin, and it's otherwise too close to tell if one is within that margin. Signs are counted likewise. A percentage is null where the mean size is within the margin. Agreement between methods doesn't show that they're right.", "quantities": [{"quantity": "the free-energy barrier at 25 °C, in kJ/mol, as the largest rise from the separate reactants, their complex or an intermediate", "methods_and_checks": ["Each cluster is a free molecule, whose name gives the bond that breaks after a dash, or as atoms 1 and 2 of its SMILES, and one step's rate isn't a film's etch rate. The functionals' values are def2-TZVPD single points by PySCF 2.15.1, in SMD water unless another continuum is named, on B3LYP-D4's structures, which a learned potential proposed, and with B3LYP-D4's vibrations. Any CCSD(T) is Psi4 1.11's DLPNO, with MP2's correction to the basis limit and ωB97M-V's solvation. The separate reactants are the cluster alone, and the etchant with its waters, each at 1 mol/L but for water, which is pure. Every method's barrier is along the path whose top is the lowest found by ωB97M-V, though it may start from a minimum beside that path, and every method's highest free energy is on that same path, which needn't be the lowest by the other methods. These calculations missed their check against measurements. ωB97M-V's barriers are 13 kJ/mol (17%) off on average for molecules in water, and order 49 of 53 clearly different pairs rightly, but its differences are about as far off as the measured ones are large. Against films' etch rates it's 27 kJ/mol (30%) off for Si, Ge and their compounds, and 44 (54%) too low for metals' oxides. It orders only 24 of 35 clear pairs of films rightly, and wrongly makes nitride faster than silica in dilute HF, and Ge slower than Si in H₂O₂.", "The etchant's parts start together, and the cost of bringing them together from a dilute bath is left out."]}, {"quantity": "the path's highest free energy above the separate reactants at 25 °C, in kJ/mol", "methods_and_checks": ["Each cluster is a free molecule, whose name gives the bond that breaks after a dash, or as atoms 1 and 2 of its SMILES, and one step's rate isn't a film's etch rate. The functionals' values are def2-TZVPD single points by PySCF 2.15.1, in SMD water unless another continuum is named, on B3LYP-D4's structures, which a learned potential proposed, and with B3LYP-D4's vibrations. Any CCSD(T) is Psi4 1.11's DLPNO, with MP2's correction to the basis limit and ωB97M-V's solvation. The separate reactants are the cluster alone, and the etchant with its waters, each at 1 mol/L but for water, which is pure. Every method's barrier is along the path whose top is the lowest found by ωB97M-V, though it may start from a minimum beside that path, and every method's highest free energy is on that same path, which needn't be the lowest by the other methods. These calculations missed their check against measurements. ωB97M-V's barriers are 13 kJ/mol (17%) off on average for molecules in water, and order 49 of 53 clearly different pairs rightly, but its differences are about as far off as the measured ones are large. Against films' etch rates it's 27 kJ/mol (30%) off for Si, Ge and their compounds, and 44 (54%) too low for metals' oxides. It orders only 24 of 35 clear pairs of films rightly, and wrongly makes nitride faster than silica in dilute HF, and Ge slower than Si in H₂O₂.", "The etchant's parts start together, and the cost of bringing them together from a dilute bath is left out."], "members": [{"member": "Si(NH₂)₃–NHSiH₃", "ωB97M-V": 16.3, "PBE0-D3(BJ)": 20.9, "r²SCAN-D4": 10.3, "LC-ωPBE-D3(BJ)": 16.5, "ωB97M-V in C-PCM": 36.0}, {"member": "Si(OSiH₃)(NH₂)₂–NHSiH₃", "ωB97M-V": 26.5, "PBE0-D3(BJ)": 24.8, "r²SCAN-D4": 18.9, "LC-ωPBE-D3(BJ)": 22.2, "ωB97M-V in C-PCM": 43.4}, {"member": "Si(OSiH₃)₂(NH₂)–NHSiH₃", "ωB97M-V": 28.9, "PBE0-D3(BJ)": 32.1, "r²SCAN-D4": 22.8, "LC-ωPBE-D3(BJ)": 28.0, "ωB97M-V in C-PCM": 48.2}, {"member": "Si(OSiH₃)₃–NHSiH₃", "ωB97M-V": 51.8, "PBE0-D3(BJ)": 58.4, "r²SCAN-D4": 45.6, "LC-ωPBE-D3(BJ)": 53.4, "ωB97M-V in C-PCM": 61.3}], "agreement": {"margin": 4.0, "all methods": {"on_each_member's_sign": {"agree": 4, "disagree": 0}, "on_each_pair's_order": {"agree": 4, "disagree": 0, "too_close_to_tell": 2}}, "PBE0-D3(BJ) against ωB97M-V": {"on_each_member's_sign": {"agree": 4, "disagree": 0}, "on_each_pair's_order": {"agree": 4, "disagree": 0, "too_close_to_tell": 2}, "mean_difference": 3.18, "mean_absolute_difference_as_percent_of_the_mean_size": 13.0, "mean_absolute_difference_in_changes_between_members_as_percent_of_their_mean_size": 24.2}, "r²SCAN-D4 against ωB97M-V": {"on_each_member's_sign": {"agree": 4, "disagree": 0}, "on_each_pair's_order": {"agree": 5, "disagree": 0, "too_close_to_tell": 1}, "mean_difference": -6.47, "mean_absolute_difference_as_percent_of_the_mean_size": 21.0, "mean_absolute_difference_in_changes_between_members_as_percent_of_their_mean_size": 4.5}, "LC-ωPBE-D3(BJ) against ωB97M-V": {"on_each_member's_sign": {"agree": 4, "disagree": 0}, "on_each_pair's_order": {"agree": 5, "disagree": 0, "too_close_to_tell": 1}, "mean_difference": -0.85, "mean_absolute_difference_as_percent_of_the_mean_size": 5.7, "mean_absolute_difference_in_changes_between_members_as_percent_of_their_mean_size": 17.3}, "ωB97M-V in C-PCM against ωB97M-V": {"on_each_member's_sign": {"agree": 4, "disagree": 0}, "on_each_pair's_order": {"agree": 5, "disagree": 0, "too_close_to_tell": 1}, "mean_difference": 16.4, "mean_absolute_difference_as_percent_of_the_mean_size": 53.0, "mean_absolute_difference_in_changes_between_members_as_percent_of_their_mean_size": 30.3}}}]}